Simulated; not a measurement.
{"property": "migration barrier, by several methods", "host": "C", "host_structure": "diamond-cubic", "defect": "interstitial Au", "charge": -1, "unpaired_electrons": 0, "definition": "The highest point of the lowest path that was found on which the guest can travel without end in at least one direction, counted from the defect's lowest form (a form is a relaxed local minimum), at a fixed charge and spin. As for diffusion in equilibrium, the path needn't pass through that form, though a guest that starts there has to get out of it first. The guest may take a host atom's site while that atom stays beside it (within 3.3 Å for the lowest form, unless the path has a lower one, and about 4.7 Å on the way, or 0.3 Å more in the larger cell). It leaves out the energy to form the defect, and any trapping at others. That path is r²SCAN's, for travel in all three dimensions. A rough first look in r²SCAN tried the charges +3, +1, 0 and −1. This one was taken as the lowest of those over part of the gap. It needn't be the stable one at a given Fermi level.", "in_every_method": "The structures are r²SCAN's, in fixed supercells on the host's r²SCAN lattice, and the other methods' values are at those. A method shares the doubts of those that it builds on. There is no zero-point, thermal or spin–orbit term, and the two functionals have no added dispersion term. The values are for supercells with no spin polarisation, and a state with opposite moments on two parts of the defect can be lower. A charged cell has a uniform background, and no correction, which would nearly cancel in a barrier.", "check_against_measurements": "The measured barriers were of guests and vacancies, mostly in silicon, all under 2.1 eV, and none of a halogen. RPA+ and CCSD(T) came no nearer than r²SCAN. The search can miss a lower form or path, which no later method would mend, and a measured barrier can include trapping or be along a harder direction.", "methods": [{"method": "r²SCAN", "program": "dft", "how": "Plane-wave PAW DFT, on the host's r²SCAN lattice, with the supercell fixed and all atoms free. Forms were relaxed from many starts and joined by climbing-image elastic bands, in r²SCAN at 420 eV, in 128 sites with one mean-value k-point. The search then went on from its low forms and hops in 432 sites with the Γ point. In all it took 214 relaxations and 258 bands in r²SCAN. r²SCAN's barrier is from single points on the deciding structures, at 520 eV with one mean-value k-point. Those runs were made earlier, and aren't among the times below.", "known_error": "It missed 20 measured barriers in covalent semiconductors by 0.11 eV on average (at worst 0.75 too low).", "barrier_eV": 7.44}, {"method": "HSE06", "program": "dft", "how": "r²SCAN's value, plus the change from r²SCAN to HSE06 in self-consistent single points, in 128 sites at 520 eV with one mean-value k-point.", "known_error": "It missed 20 measured barriers in covalent semiconductors by 0.14 eV on average (at worst 0.76 too low).", "barrier_eV": 7.48}, {"method": "RPA+ on r²SCAN's orbitals", "program": "dft", "how": "r²SCAN's value, plus the change from r²SCAN to exact exchange with random-phase correlation and a local short-range correction, evaluated once on r²SCAN's orbitals. That is for the whole cell of 128 sites at 500 eV, without the cores' correlation, at the one k-point (½, ½, 0).", "known_error": "It missed 19 measured barriers in covalent semiconductors by 0.11 eV on average (at worst 0.78 too low). Another k-point moved its change by up to 0.24 eV in a test with a small gap, and by 0.03 or less in four others.", "barrier_eV": 7.64, "each_run_with_its_scf": ["18.1 minutes on 32 vCPUs, with 24 GiB", "18.1 minutes on 32 vCPUs, with 24 GiB"]}, {"method": "RPA+ on HSE06's orbitals", "program": "dft", "how": "HSE06's value, plus the change from HSE06 to exact exchange with random-phase correlation and a local short-range correction, evaluated once on HSE06's orbitals. That is for the whole cell of 128 sites at 500 eV, without the cores' correlation, at the one k-point (½, ½, 0).", "known_error": "It missed 20 measured barriers in covalent semiconductors by 0.11 eV on average (at worst 0.77 too low). Other k-points moved its change by up to 0.05 eV in five hops in Si and Ge.", "barrier_eV": 7.64, "each_run_with_its_scf": ["19.8 minutes on 32 vCPUs, with 30 GiB", "21.3 minutes on 32 vCPUs, with 30 GiB"]}, {"method": "CCSD(T) embedded in RPA+", "program": "dft", "how": "The value in RPA+ on HSE06's orbitals, plus the change when coupled cluster with singles, doubles and perturbative triples replaces it for 88 electrons on and around 1 Au and 11 C, in the same cell and at the same k-point. It keeps about 8 to 11 virtual natural orbitals for each occupied one, with an MP2 correction for more. The rest of the crystal stays in RPA+.", "known_error": "It missed 20 measured barriers in covalent semiconductors by 0.11 eV on average (at worst 0.73 too low). A larger region or more virtual orbitals moved it by up to 0.03 eV in five simple closed-shell hops.", "doubts": ["Some of these results are doubtful; see the notes after them."], "barrier_eV": 7.62, "each_run_with_its_scf_and_rpa": ["134.6 minutes on 60 vCPUs, with 57 GiB", "99.8 minutes on 60 vCPUs, with 56 GiB"], "notes_on_the_results": {"doubts": ["The program warned of embedding_orbital_count_uncertain, as given below."]}}], "warnings_in_those_runs": {"correlation_precision": "With these settings, the correlated method runs partly below double precision.", "embedding_orbital_count_uncertain": "The ccsd_t region doesn't have a well-defined number of occupied orbitals, so its energy can jump between runs."}, "structures": {"about": "r²SCAN's places in the smaller cell, in Å, of the atoms near the change, at the minimum and then at the saddle, where like atoms are paired by nearness. The saddle needn't lie beside the minimum, so the arrows needn't show a single hop, and an atom's periodic image may be nearer to the guest than the place that is shown. A star marks CCSD(T)'s region.", "unit_cell_ang": [[3.56, 0.0, 0.0], [0.0, 3.56, 0.0], [0.0, 0.0, 3.56]], "supercell_ang": [[0.0, 7.12, 7.12], [7.12, 0.0, 7.12], [7.12, 7.12, 0.0]], "atoms": ["Au* 0.00 0.00 0.00 → -0.09 -0.09 -0.02", "C* -0.57 1.47 -1.87 → -0.08 0.51 -1.87", "C* 0.64 1.30 -1.32 → 0.32 1.79 -1.72", "C* -1.47 0.57 -1.87 → -1.35 0.00 -2.11", "C* -0.85 2.56 -2.63 → -0.62 2.55 -2.52", "C* 1.26 2.41 -0.60 → 1.15 2.44 -0.67", "C* 1.30 0.55 -2.41 → 1.37 0.66 -2.57", "C* 0.27 -0.27 -3.29 → 0.47 -0.06 -3.44", "C* -0.76 -1.26 1.25 → -0.79 -1.28 1.30", "C* 1.26 0.76 1.25 → 1.23 0.74 1.19", "C* -1.30 -0.64 -1.32 → -1.51 -0.84 -1.10", "C* 1.28 -1.28 -0.74 → 1.26 -1.28 -0.78", "C -1.67 1.67 -3.54 → -1.52 1.63 -3.43", "C -0.55 -1.30 -2.41 → -0.88 -1.43 -2.24", "C -1.53 1.53 0.38 → -1.51 1.49 0.34", "C -1.58 3.35 -1.56 → -1.50 3.32 -1.54", "C 2.13 1.56 0.30 → 2.05 1.54 0.24", "C -2.56 0.85 -2.63 → -2.43 0.73 -2.62", "C 2.15 -0.34 -1.57 → 2.13 -0.29 -1.59", "C 0.24 3.31 -3.34 → 0.28 3.37 -3.37", "C 2.06 3.30 -1.53 → 2.04 3.31 -1.54", "C -2.40 2.40 -0.63 → -2.34 2.35 -0.65", "C -0.65 0.65 -4.23 → -0.57 0.69 -4.25", "C 2.07 1.50 -3.31 → 2.15 1.59 -3.36", "C 0.27 3.27 0.24 → 0.25 3.30 0.25", "C 2.98 0.61 -0.63 → 2.95 0.62 -0.65", "C -1.56 -0.29 2.08 → -1.57 -0.30 2.10", "C 0.34 -2.15 -1.57 → 0.30 -2.14 -1.57", "C 0.29 1.56 2.08 → 0.28 1.54 2.06", "C -1.56 -2.13 0.30 → -1.61 -2.19 0.38", "C 1.15 4.18 -2.42 → 1.16 4.22 -2.44", "C -2.42 0.63 1.18 → -2.43 0.61 1.18", "C 1.14 2.39 -4.19 → 1.18 2.45 -4.24", "C -0.63 2.42 1.18 → -0.63 2.41 1.17", "C 2.95 2.40 -2.42 → 2.96 2.43 -2.43", "C -2.41 -1.26 -0.60 → -2.57 -1.35 -0.45", "C -0.62 4.17 -0.66 → -0.62 4.19 -0.64", "C -3.35 1.58 -1.56 → -3.26 1.50 -1.56", "C 0.24 -2.05 2.03 → 0.24 -2.05 2.03", "C 2.05 -0.24 2.03 → 2.04 -0.24 2.00", "C 2.07 -2.07 0.25 → 2.06 -2.06 0.21", "C -0.61 -2.98 -0.63 → -0.63 -3.00 -0.61", "C -0.62 0.62 2.93 → -0.63 0.62 2.93", "C 1.15 -1.15 -4.20 → 1.16 -1.14 -4.19", "C 3.84 1.51 -1.53 → 3.83 1.51 -1.53", "C -3.27 -0.27 0.24 → -3.33 -0.30 0.30", "C -2.49 2.49 -4.34 → -2.41 2.44 -4.25", "C 1.15 -2.94 1.14 → 1.15 -2.92 1.11"]}, "run_times": ["r²SCAN single point, in the DFT code, 2 runs (129 atoms): 8 to 9 s each on 16 vCPUs (AMD EPYC).", "HSE06 single point, in the DFT code, 2 runs (129 atoms): 27 to 29 s each on 16 vCPUs (AMD EPYC).", "RPA+ single point on r²SCAN's orbitals, in the DFT code, 2 runs (129 atoms): 1,086 to 1,091 s each on 32 vCPUs (AMD EPYC).", "RPA+ single point on HSE06's orbitals, in the DFT code, 2 runs (129 atoms): 1,188 to 1,279 s each on 32 vCPUs (AMD EPYC).", "CCSD(T) within RPA+ single point on HSE06's orbitals, in the DFT code, 2 runs (129 atoms): 5,992 to 8,078 s each on 60 vCPUs (Intel Xeon)."]}